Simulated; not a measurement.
{"series": "Core-level shifts of the host's atoms around a guest on a site of O next to Zr on a site of Y in bixbyite Y₂O₃", "what_changes": "the guest and the charge, and with them at times the shape or the kind of site", "about": "These values are gathered from the members' own records, and the series may have further members that aren't given here. A pair of members is compared in the methods that have both. The methods disagree on it if two put it in opposite orders, each by more than any stated margin, and it's otherwise too close to tell if one is within that margin. Signs are counted likewise. A percentage is null where the mean size is within the margin. Agreement between methods doesn't show that they're right.", "quantities": [{"quantity": "the O 1s shift of any O that is bonded to H, or else of the defect's own O, or else of the one whose bonds it changes most, or if our count of bonds finds none, of the one within 5.5 Å that has the largest initial-state shift, against its own site in the perfect crystal (or, if it's on none, the mean of the sites), in eV", "methods_and_checks": ["Each is a ΔSCF shift in VASP, with a whole core hole, on r²SCAN's structure in a cell of 160 sites, and is positive for a higher binding energy. A small v is a vacancy. This method missed its lab check: r²SCAN's shifts of hosts' atoms were a mean 56% off those measured for the same bonds at surfaces, at interfaces and in films, mostly too large at charged defects and too small at neutral ones, and its shifts of guests were 89% off. That of Si–H in silicon had the wrong sign, and no metal's line was checked."], "members": [{"member": "F_O–Zr_Y(-2)", "note": "The O is on or near a site of its own, 2.1 Å from the nearest part of the defect, and has 1 Zr at 2.11 Å and 3 Y at 2.22 to 2.33 Å. The site of Y that holds Zr is of kind 2 of 2, which has 6 O at 2.25 to 2.33 Å in the perfect crystal. In the search for starts, another spin was too close to this closed shell to tell which is lower.", "r²SCAN": -0.39, "HSE06": -0.39, "PBEsol": -0.31}, {"member": "F_O–Zr_Y(0)", "note": "The O is on or near a site of its own, 2.1 Å from the nearest part of the defect, and has 1 Zr at 2.07 Å and 3 Y at 2.28 to 2.35 Å. The site of Y that holds Zr is of kind 2 of 2, which has 6 O at 2.25 to 2.33 Å in the perfect crystal. Another O's initial-state shift in r²SCAN is the other way, -0.21 eV against this one's +0.36.", "r²SCAN": 0.25, "HSE06": 0.25, "PBEsol": 0.3}], "agreement": {"margin": 0.1, "all methods": {"on_each_member's_sign": {"agree": 2, "disagree": 0}, "on_each_pair's_order": {"agree": 1, "disagree": 0}}, "HSE06 against r²SCAN": {"on_each_member's_sign": {"agree": 2, "disagree": 0}, "on_each_pair's_order": {"agree": 1, "disagree": 0}, "mean_difference": 0.0, "mean_absolute_difference_as_percent_of_the_mean_size": 0.0, "mean_absolute_difference_in_changes_between_members_as_percent_of_their_mean_size": 0.0}, "PBEsol against r²SCAN": {"on_each_member's_sign": {"agree": 2, "disagree": 0}, "on_each_pair's_order": {"agree": 1, "disagree": 0}, "mean_difference": 0.065, "mean_absolute_difference_as_percent_of_the_mean_size": 20.3, "mean_absolute_difference_in_changes_between_members_as_percent_of_their_mean_size": 4.7}}}]}